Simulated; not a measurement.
{"subject": "The ideal tensile strength of the Σ5 (210)[001] symmetric tilt boundary of NiAl (CsCl type), with Zr in place of Al", "series": ["Tensile strength of the Σ5 (210)[001] symmetric tilt boundary of NiAl (CsCl type) with guests, at 2.7 atoms per nm²", "Tensile strength of grain boundaries of NiAl (CsCl type) with Zr in place of Al"], "method": "Plane-wave PAW DFT in VASP 6.6.1 (our patched build, which its runs name), at 0 K, without vibrations or spin–orbit coupling. A periodic bicrystal is stretched along its boundaries' normal, with its width held at the bulk's and no shear strain, and its atoms are relaxed at each step. The strength is the highest normal stress on that path. r²SCAN, PBEsol and RPBE each have a path of their own, on their own lattice and with their own random shaking. The cell is too small for a crack or a dislocation to start locally, so this is an ideal strength, far above a real one. The cell has 88 sites, is 5.7 Å across at its narrowest, and has two equivalent boundaries about 14 Å apart. Their starting form was proposed by a search on potentials, relaxed by DFT in our DFT code, and scaled to VASP's lattice. Strains count from that clean cell's height. Each boundary has one Zr atom for every 0.37 nm², started at the site that was lowest for it in a wider cell, though another may be lower at this coverage. Whether so much would gather there isn't tested. A large guest's path starts compressed, and that of a small one on a site may start stretched. The clean boundary is pulled in the same cell, which may be wider than its smallest repeat, and so weaker. The steps are of 3% strain, until the stress has fallen by a fifth, or for three steps after its highest. A bicrystal goes on past such a fall while it has slid more than it has opened, and for up to six steps after its highest while its stress is rising again. Two more, of 1.5% and 0.75%, then start from the highest point so far, and from any earlier peak that it fell a fifth from. Each step's start is shaken by 0.02 Å, and relaxed without symmetry, by an optimiser of ours, to 0.008 eV/Å, or until its stress is 30% under the highest. So a stress that is marked as not fully relaxed shows only where we stopped, and might have fallen to nothing. No test for saddles follows, and the highest point usually lies slightly past an instability. The datasets are Al, Ni and Zr_sv, the cutoff is 450 eV, and the Gaussian smearing is 0.15 eV. The bicrystal's mesh is 6×5×1. Stresses are corrected for the basis's own (Pulay) stress, which was found from the bulk's energies, and is +0.1 GPa in r²SCAN. The k-points that are listed for the lattice's runs are counted before the crystal's symmetry reduced them. The paths have no spin. r²SCAN's highest point is also solved from a start with parallel moments on its transition metals, though a rough first run in PBEsol can remove weak ones.", "known_errors": "In our tests, other shaking and a finer k-mesh changed 15 strengths of six boundaries by a median 2%, but one by over 10% (Cu with Bi), and moved Cu's stresses before the peak by up to 9% of its strength, and Al's by about 5%. Merely rerunning an Ir boundary that rearranges changed its strength by up to 12%. Doubling the cell's narrow side lowered the strength of Mo's Σ5 (310) by 11%, and made the Σ3 (111) of Mo and W give way sooner too, but didn't change that of NiAl's Σ5 (310). A second code, our DFT code, with the unstretched cell's height and shear relaxed, gave seven r²SCAN strengths from 5% lower to 0.5% higher. ", "lab_check": "Guests' effects on this strength in compounds have no lab check.", "the_clean_boundary": {"strain_percent_and_stress_GPa": {"r²SCAN": [[0.0, 0.1], [3.0, 7.4], [6.0, 12.3], [9.0, 16.0], [12.0, 18.4], [12.75, 18.8], [13.5, 12.6, "not fully relaxed"], [15.0, 12.7, "not fully relaxed"], [18.0, 12.8, "not fully relaxed"], [21.0, 10.4, "not fully relaxed"]], "PBEsol": [[0.0, 0.2], [3.0, 7.2], [6.0, 11.9], [9.0, 15.7], [12.0, 18.8], [13.5, 19.9], [14.25, 20.2], [15.0, 12.3, "not fully relaxed"], [18.0, 13.0, "not fully relaxed"], [21.0, 12.5, "not fully relaxed"]], "RPBE": [[0.0, 0.1], [3.0, 6.1], [6.0, 10.1], [9.0, 13.3], [12.0, 15.7], [13.5, 16.4], [14.25, 10.6, "not fully relaxed"], [15.0, 10.6, "not fully relaxed"], [18.0, 10.5, "not fully relaxed"], [21.0, 10.8, "not fully relaxed"]]}, "strength_GPa": {"r²SCAN": 18.8, "PBEsol": 20.2, "RPBE": 16.4}, "r²SCAN_at_the_highest_stress": {"mean_sideways_stress_GPa": 11.3, "shear_stress_on_the_plane_GPa": 0.0}, "r²SCAN_structures": {"most_stretched_bond": {"atoms": "Al–Ni", "length_A": {"at_0_percent": 2.64, "at_the_highest_stress": 3.47}, "its_nearer_atom_from_a_boundary_A": 0.3}, "roomiest_hole": {"at_0_percent": {"radius_to_the_nearest_nucleus_A": 1.9, "that_atom's_first_distance_from_a_boundary_A": 1}, "at_the_highest_stress": {"radius_to_the_nearest_nucleus_A": 2.2, "that_atom's_first_distance_from_a_boundary_A": 1}, "at_21_percent_not_fully_relaxed": {"radius_to_the_nearest_nucleus_A": 3.2, "that_atom's_first_distance_from_a_boundary_A": 2}}, "largest_sideways_slip_between_neighbours_A": {"at_the_highest_stress": 0.4, "at_21_percent_not_fully_relaxed": 2.7}}}, "the_boundary_with_Zr": {"strain_percent_and_stress_GPa": {"r²SCAN": [[0.0, -2.0], [3.0, 5.3], [6.0, 10.5], [9.0, 14.7], [12.0, 18.0], [13.5, 18.7], [14.25, 17.1], [15.0, 12.3, "not fully relaxed"], [18.0, 13.0], [21.0, 12.0, "not fully relaxed"]], "PBEsol": [[0.0, -1.5], [3.0, 5.4], [6.0, 10.5], [9.0, 14.7], [12.0, 18.2], [15.0, 19.6], [15.75, 13.5, "not fully relaxed"], [16.5, 13.6, "not fully relaxed"], [18.0, 13.3, "not fully relaxed"], [21.0, 13.6, "not fully relaxed"], [24.0, 13.8, "not fully relaxed"]], "RPBE": [[0.0, -1.4], [3.0, 4.5], [6.0, 8.9], [9.0, 12.5], [12.0, 15.3], [13.5, 16.3], [14.25, 16.2], [15.0, 10.3, "not fully relaxed"]]}, "strength_GPa": {"r²SCAN": 18.7, "PBEsol": 19.6, "RPBE": 16.3}, "r²SCAN_at_the_highest_stress": {"mean_sideways_stress_GPa": 10.7, "shear_stress_on_the_plane_GPa": 0.0}, "r²SCAN_structures": {"most_stretched_bond": {"atoms": "Al–Ni", "length_A": {"at_0_percent": 2.84, "at_the_highest_stress": 3.74}, "its_nearer_atom_from_a_boundary_A": 0.4}, "roomiest_hole": {"at_0_percent": {"radius_to_the_nearest_nucleus_A": 2.0, "that_atom's_first_distance_from_a_boundary_A": 2}, "at_the_highest_stress": {"radius_to_the_nearest_nucleus_A": 2.2, "that_atom's_first_distance_from_a_boundary_A": 1}, "at_21_percent_not_fully_relaxed": {"radius_to_the_nearest_nucleus_A": 3.1, "that_atom's_first_distance_from_a_boundary_A": 2}}, "largest_sideways_slip_between_neighbours_A": {"at_the_highest_stress": 0.5, "at_21_percent_not_fully_relaxed": 3.5}}}, "result": {"strength_GPa": {"r²SCAN": 18.7, "PBEsol": 19.6, "RPBE": 16.3}, "change_from_the_clean_boundary_percent": {"r²SCAN": -0.8, "PBEsol": -2.6, "RPBE": -0.6}, "agreement": "The methods span 17% of the highest strength. In r²SCAN, PBEsol and RPBE it's within 10% of the clean boundary, which is too close to tell."}, "structure": {"about": "The bicrystal at its highest stress, relaxed in r²SCAN, in Cartesian Å. Its boundaries began near 0.5 and 0.0 of its height.", "cell": [[5.724, 0.0, 0.0], [2.862, 6.4, 0.0], [0.0, 0.0, 32.723]], "atoms": ["Al 6.46 4.04 1.09", "Ni 7.88 5.98 1.89", "Al 6.46 1.51 2.51", "Ni 2.15 3.46 3.17", "Al 6.44 5.44 3.88", "Ni 2.15 1.02 4.64", "Al 6.44 2.98 5.31", "Ni 7.87 4.95 6.03", "Al 0.71 0.51 6.71", "Ni 2.15 2.48 7.43", "Al 6.44 4.44 8.12", "Ni 7.88 6.39 8.82", "Al 6.44 1.95 9.54", "Ni 2.15 3.91 10.21", "Al 6.44 5.88 10.94", "Ni 2.17 1.46 11.64", "Al 6.44 3.43 12.36", "Ni 7.83 5.39 13.10", "Al 0.71 0.95 13.66", "Ni 2.10 2.93 14.45", "Ni 8.00 6.94 15.75", "Al 2.14 2.36 17.45", "Ni 0.72 0.41 18.25", "Al 2.13 4.89 18.87", "Ni 6.45 2.94 19.53", "Al 2.16 0.96 20.24", "Ni 6.45 5.38 21.00", "Al 2.15 3.42 21.67", "Ni 0.72 1.44 22.39", "Al 7.88 5.88 23.07", "Ni 6.45 3.92 23.79", "Al 2.16 1.96 24.48", "Ni 0.72 0.01 25.18", "Al 2.16 4.45 25.90", "Ni 6.44 2.49 26.57", "Al 2.15 0.52 27.30", "Ni 6.43 4.94 28.00", "Al 2.15 2.97 28.72", "Ni 0.76 1.00 29.46", "Al 7.88 5.44 30.02", "Ni 6.49 3.47 30.81", "Ni 0.60 -0.55 32.11", "Al 3.57 4.04 1.10", "Ni 5.01 5.98 1.71", "Al 3.56 1.51 2.51", "Ni 5.01 3.47 3.17", "Al 3.59 5.44 3.88", "Ni 5.01 1.00 4.54", "Al 3.58 2.98 5.31", "Ni 5.01 4.95 5.99", "Al 3.59 0.52 6.72", "Ni 5.01 2.48 7.45", "Al 3.58 4.44 8.12", "Ni 5.00 6.39 8.84", "Al 3.58 1.95 9.52", "Ni 5.00 3.91 10.22", "Al 3.57 5.88 10.97", "Ni 4.99 1.46 11.64", "Al 3.57 3.43 12.38", "Ni 5.04 5.38 13.08", "Al 3.57 0.93 13.80", "Ni 5.05 2.93 14.45", "Al 3.58 4.86 15.07", "Ni 4.88 6.94 15.76", "Al 5.03 2.35 17.46", "Ni 3.58 0.42 18.07", "Al 5.03 4.89 18.87", "Ni 3.58 2.93 19.53", "Al 5.01 0.96 20.24", "Ni 3.58 5.40 20.90", "Al 5.01 3.42 21.67", "Ni 3.58 1.45 22.34", "Al 5.01 5.88 23.08", "Ni 3.58 3.91 23.81", "Al 5.01 1.96 24.48", "Ni 3.59 0.01 25.20", "Al 5.01 4.45 25.88", "Ni 3.59 2.48 26.58", "Al 5.02 0.52 27.33", "Ni 3.61 4.94 28.00", "Al 5.02 2.96 28.74", "Ni 3.55 1.01 29.44", "Al 5.02 5.46 30.16", "Ni 3.55 3.46 30.81", "Al 5.02 1.54 31.43", "Ni 3.72 -0.55 32.12", "Zr 6.44 4.85 15.88", "Zr 2.16 1.55 32.25"]}, "run_times": ["r²SCAN stresses of the perfect crystal, for its lattice, in VASP (2 atoms): 147 s on 16 vCPUs (AMD EPYC).", "PBEsol stresses of the perfect crystal, for its lattice, in VASP (2 atoms): 54 s on 16 vCPUs (AMD EPYC).", "RPBE stresses of the perfect crystal, for its lattice, in VASP (2 atoms): 96 s on 16 vCPUs (AMD EPYC).", "r²SCAN relaxation in VASP, 20 runs (88 atoms): 1,608 to 11,851 s each on 32 vCPUs (AMD EPYC, Intel Xeon).", "r²SCAN single point from other starting moments in VASP, 2 runs (88 atoms): 2,017 to 3,131 s each on 32 vCPUs (AMD EPYC).", "PBEsol relaxation in VASP, 21 runs (88 atoms): 1,180 to 10,486 s each on 32 vCPUs (AMD EPYC, Intel Xeon).", "RPBE relaxation in VASP, 18 runs (88 atoms): 1,329 to 8,236 s each on 32 vCPUs (AMD EPYC, Intel Xeon)."]}